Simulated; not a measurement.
{"series": "Adsorption of compounds of Mo on bare rutile TiO₂(110)", "what_changes": "the ligands", "about": "These values are gathered from the members' own records, and the series may have further members that aren't given here. A pair of members is compared in the methods that have both. The methods disagree on it if two put it in opposite orders, each by more than any stated margin, and it's otherwise too close to tell if one is within that margin. Signs are counted likewise. A percentage is null where the mean size is within the margin. Agreement between methods doesn't show that they're right.", "quantities": [{"quantity": "adsorption energy, in eV", "methods_and_checks": ["Plane-wave PAW DFT, with one adsorbate in a periodic slab's cell. A learned potential proposed the poses, r²SCAN+rVV10 relaxed the best, and the other functionals took its lowest structure, which they relaxed again on metals and left as it was elsewhere, so another form may be lower in them. Each value is for the lowest structure found in which the adsorbate stays whole, counted from the clean slab and the free adsorbate, and is negative for binding. A member that reacted in every start, or in effect in its lowest structure, is missing. Reactions weren't searched for and no barrier was calculated, so a member with no remark on a lower product may be only metastable too. Members can also differ in their cell, as each one's coverage shows, and unlike surfaces in their slab's thickness and in how fully they're ended."], "members": [{"member": "MoO2Cl2", "note": "0.9 per nm²; O bonded to the surface's Ti at 1.82 Å; the search also met a lower product of a reaction, at -1.99 eV in r²SCAN+rVV10; its class is unchecked against measurements", "r²SCAN+rVV10": -1.51, "rev-vdW-DF2": -1.23, "RPBE-D3": -1.32, "HSE06-D3": -1.7, "ωB97M-V": -1.39}, {"member": "MoCl5", "note": "0.9 per nm²; Cl bonded to the surface's Ti at 2.77 Å; the search also met a lower product of a reaction, at -3.06 eV in r²SCAN+rVV10; its class is unchecked against measurements", "r²SCAN+rVV10": -1.02, "rev-vdW-DF2": -0.83, "RPBE-D3": -0.85, "HSE06-D3": -1.29, "ωB97M-V": -1.06}, {"member": "MoF6", "note": "0.9 per nm²; F bonded to the surface's Ti at 2.36 Å; the search also met a lower product of a reaction, at -2.45 eV in r²SCAN+rVV10; its class is unchecked against measurements; its own record has a doubt", "r²SCAN+rVV10": -0.84, "rev-vdW-DF2": -0.58, "RPBE-D3": -0.63, "HSE06-D3": -0.83}, {"member": "Mo(CO)6", "note": "0.9 per nm²; O bonded to the surface's Ti at 2.55 Å; its class is unchecked against measurements", "r²SCAN+rVV10": -0.89, "rev-vdW-DF2": -0.65, "RPBE-D3": -0.66, "HSE06-D3": -1.06, "ωB97M-V": -0.94}], "agreement": {"margin": 0.05, "all methods": {"on_each_member's_sign": {"agree": 4, "disagree": 0}, "on_each_pair's_order": {"agree": 5, "disagree": 0, "too_close_to_tell": 1}}, "rev-vdW-DF2 against r²SCAN+rVV10": {"on_each_member's_sign": {"agree": 4, "disagree": 0}, "on_each_pair's_order": {"agree": 5, "disagree": 0, "too_close_to_tell": 1}, "mean_difference": 0.243, "mean_absolute_difference_as_percent_of_the_mean_size": 22.8, "mean_absolute_difference_in_changes_between_members_as_percent_of_their_mean_size": 13.6}, "RPBE-D3 against r²SCAN+rVV10": {"on_each_member's_sign": {"agree": 4, "disagree": 0}, "on_each_pair's_order": {"agree": 5, "disagree": 0, "too_close_to_tell": 1}, "mean_difference": 0.2, "mean_absolute_difference_as_percent_of_the_mean_size": 18.8, "mean_absolute_difference_in_changes_between_members_as_percent_of_their_mean_size": 9.3}, "HSE06-D3 against r²SCAN+rVV10": {"on_each_member's_sign": {"agree": 4, "disagree": 0}, "on_each_pair's_order": {"agree": 5, "disagree": 0, "too_close_to_tell": 1}, "mean_difference": -0.155, "mean_absolute_difference_as_percent_of_the_mean_size": 15.0, "mean_absolute_difference_in_changes_between_members_as_percent_of_their_mean_size": 40.2}, "ωB97M-V against r²SCAN+rVV10": {"on_each_member's_sign": {"agree": 3, "disagree": 0}, "on_each_pair's_order": {"agree": 3, "disagree": 0}, "mean_difference": 0.01, "mean_absolute_difference_as_percent_of_the_mean_size": 6.1, "mean_absolute_difference_in_changes_between_members_as_percent_of_their_mean_size": 27.4}}}]}